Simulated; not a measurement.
{"formula": "Sr5Ru4O15", "space_group": "P-3c1", "property": "effective masses", "method": {"name": "r²SCAN without spin–orbit coupling or phonons, as the bare bands' conductivity masses, averaged over each edge's carriers at 300 K", "program": "The DFT code and BoltzTraP2 26.3.1", "known_error": "We have no test on magnets or on bands as narrow as its electrons' and holes', whose masses depend strongly on the functional, and whose real carriers often hop as small polarons."}, "notes": ["A carrier's mass is the harmonic mean over directions.", "The distance to the next band is the least at one k-point, among the states within 0.1 eV of the edge.", "The moments are held in their order, which a real crystal may have lost at 300 K. Another order, even of nearly the same energy, can halve or double a heavy mass.", "Values are capped at 50 mₑ. A heavier mass is only rough, and the interpolation's noise can make it far too light.", "The remaining notes are on the crystal's structure and ground state.", "r²SCAN can choose the wrong magnetic order, or give one to a crystal that really has none."], "caution": "Some of these results are doubtful; see the notes after them.", "values": {"electron_mass_mₑ": 6.5, "electron_masses_by_direction_mₑ": {"in the ab plane": 4.3, "along c": "over 50"}, "electron_density_of_states_mass_mₑ": 11, "effective_density_of_conduction_states_at_300_K_per_cm3": 9.8e+20, "conduction_bottom_at": "M", "distance_to_the_next_conduction_band_of_its_spin_eV": 0.0, "hole_mass_mₑ": 4.5, "hole_masses_by_direction_mₑ": {"in the ab plane": 3.0, "along c": "over 50"}, "hole_density_of_states_mass_mₑ": 8.0, "effective_density_of_valence_states_at_300_K_per_cm3": 5.7e+20, "valence_top_at": "M", "distance_to_the_next_valence_band_of_its_spin_eV": 0.0}, "structure": {"cell": {"a": 5.563, "c": 22.445}, "sites": [["Sr", "2a", 0, 0, 0.25], ["Sr", "4d", "1/3", "2/3", 0.037], ["Sr", "4d", "1/3", "2/3", 0.3567], ["Ru", "4c", 0, 0, 0.0945], ["Ru", "4d", "1/3", "2/3", 0.1992], ["O", "6f", 0.4582, 0, 0.25], ["O", "12g", 0.1258, 0.3377, 0.6529], ["O", "12g", 0.1231, 0.3288, 0.4455]], "relaxed_in": "r²SCAN", "starting_structure": "a guess, made by putting other elements into another crystal's structure, and relaxing or resizing it with learned potentials"}, "ground_state": {"method": "r²SCAN", "program": "dft", "energy_above_hull_meV_per_atom": 0, "magnetic_order": "antiferromagnetic"}, "notes_on_the_results": {"notes": ["Electrons, whose edge lies at M: 4.32 mₑ in the ab plane and 740 along c, with a harmonic mean of 6.47. Their density-of-states mass, with all bands and valleys, is 11.5 mₑ. Two bands of one spin meet at the edge.", "Holes, whose edge lies at M: 3.00 mₑ in the ab plane and 140 along c, with a harmonic mean of 4.46. Their density-of-states mass, with all bands and valleys, is 8.04 mₑ. At the edge's own wavevector, the next band of its spin lies 0.01 eV lower. Among the states within 0.1 eV of the edge, that vertical distance falls to zero.", "The gap of these bands, 0.78 eV, is well under HSE06's, 1.81, so their edges may be other states than the real ones, or have other shapes.", "The remaining notes are on the crystal's structure and ground state.", "Without a U, the gap in r²SCAN of a compound with moments on an open d shell can be several times too narrow.", "The ground state leaves out spin–orbit coupling, which is strong on Ru, and can change or remove the moments, and with them the order and any gap."]}, "run_times": {"this_property": ["r²SCAN single point with band energies, 7 runs (48 atoms, 98 k-points, spin-polarised): from 72 s (bands at 1 k-point) to 5.8 min (bands at 160 k-points) on 16 vCPUs (AMD EPYC), summing to 28 min.", "BoltzTraP2, band interpolation and Boltzmann transport (48 atoms, 24 bands, 98 irreducible k-points): 8 s on 4 vCPUs (Intel Xeon).", "Together these used 7.5 vCPU-hours."]}}